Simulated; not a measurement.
{"material": "R-3m CuRhO₂(01-12) on Cc Cu₂SiS₃(010)", "family": "junctions of semiconductors and insulators", "design": {"substrate": "Cu2SiS3", "film": "CuRhO2", "fit": 1}, "method": "One abrupt interface between two stoichiometric slabs in vacuum, at 0 K, with the film strained to the substrate. Indices are on the axes of each space group's standard setting. Each crystal was relaxed beforehand in r²SCAN+rVV10 in VASP. The learned potential PET-MAD ranked its faces and endings, and with D3 chose the arrangement, and but for magnetic metals and some other magnets set the film's thinning and inner displacements and each slab's far face, which DFT holds as they are. r²SCAN+rVV10 in our DFT code (PAW, 480 eV, dipole correction) relaxed up to 6 Å on each side of the interface, and the same atoms of each slab alone, for up to three pairs of endings. The values are those of the pair with the highest work of separation less the cost of its two cuts, which is the potential's less what the bare slabs gain in DFT. Band edges are those of the unstrained bulk crystals in HSE06, plus any spin–orbit shift from r²SCAN in VASP, lined up by the atoms' potentials in each slab's middle, and followed to the interface along any field there.", "check_against_measurements": {"summary": "The valence offsets were compared with published measurements on 103 pairs, whatever face was measured, and the conduction offsets on 40, many of them derived from measured gaps. They were 0.91 and 0.93 eV off (root mean square). Half of the valence offsets were within 0.38 eV, but 19 missed by over 1 eV, and the worst by 3.9 eV. Sorted afterwards, those with a face that is said to be made neutral by a partly filled plane, or with a warning of a field, did no better than predicting no change, and those with a gap of over 6 eV were about 1.2 eV off. The work and the dipole are unchecked. About a fifth of the library was added after this comparison: most of its magnets, ordered alloys and semimetals, every crystal of over 24 atoms, and those with Pr, Nd or a noble gas.", "properties": {"valence offset": {"bar": "missed, with a mean error in a change of 0.92 eV, against a bar of 0.35 and 1.76 for predicting no change", "least_change_taken_as_resolved": "0.95 eV"}, "conduction offset": {"bar": "missed, with a mean error in a change of 0.70 eV, against a bar of 0.35 and 1.42 for predicting no change", "least_change_taken_as_resolved": "0.95 eV"}}}, "known_limit": "Our DFT code often warns that a k-mesh, which is shifted off Γ, lacks the crystal's symmetry. For 107 bulk crystals with that warning, the HSE06 gaps were within 0.1 eV of VASP's. Its effect on the slabs is untested.", "warnings": ["Nothing tests how far the two crystals would react in time, or whether this interface could be grown. Other faces, endings or oxygen contents can give very different values."], "caution": "Some of these results are doubtful; see the notes after them.", "substrate": {"formula": "Cu2SiS3", "space_group": "Cc", "lattice_lengths_A": [6.284, 11.067, 6.266], "face": "(010)", "cells_in_the_ending": 1, "outer_planes_before_relaxing": "CuSiS₂, Cu₂S₂ at 1.9 Å", "on_the_relaxed_bare_face": "each element's outermost atom lies at a depth of 0.0 Å for S, 0.9 Å for Cu and 0.9 Å for Si", "hse06_gap_eV": 2.51, "r2scan_rvv10_gap_without_spin_orbit_coupling_eV": 1.66, "spin_orbit_coupling_included": true, "bare_ionisation_energy_eV": 6.07, "bare_electron_affinity_eV": 3.56}, "film": {"formula": "CuRhO2", "space_group": "R-3m", "lattice_lengths_A": [3.072, 3.072, 17.074], "face": "(01-12)", "cells_in_the_ending": 1, "outer_planes_before_relaxing": "O, CuRh at 0.5 Å, O at 1.1 Å, O at 2.5 Å", "on_the_relaxed_bare_face": "each element's outermost atom lies at a depth of 0.0 Å for O, 0.4 Å for Rh and 0.6 Å for Cu", "note": "The lattice lengths are the unstrained crystal's, and the bare levels the strained film's.", "hse06_gap_eV": 2.29, "r2scan_rvv10_gap_without_spin_orbit_coupling_eV": 1.0, "spin_orbit_coupling_included": true, "bare_ionisation_energy_eV": 5.77, "bare_electron_affinity_eV": 3.48}, "fit": "4 cells of CuRhO₂(01-12) on 2 of Cu₂SiS₃(010), with [2-1-10] along [001], in 74.8 Å² and 240 atoms; the film is strained by +4.7% and −2.5% in the plane and −0.9% along its normal", "values": {"valence_offset_eV": 0.01, "conduction_offset_eV": -0.2, "work_of_separation_J_per_m2": 1.29, "shortest_distance_across_A": 2.04, "interface_dipole_eV": -0.28, "alignment": "between types I and II, as the two valence edges are nearly level"}, "standard_errors": {}, "definitions": {"valence_offset_eV": "The film's valence edge less the substrate's.", "conduction_offset_eV": "The film's conduction edge less the substrate's.", "work_of_separation_J_per_m2": "The energy to part the interface into two relaxed slabs, with the film still strained.", "shortest_distance_across_A": "The shortest distance between an atom of the substrate and one of the film.", "interface_dipole_eV": "How far joining raises the film's levels against the substrate's, from where a common vacuum level puts them."}, "search": ["the learned potential PET-MAD, with D3's dispersion, relaxed 32 placings, and has a work of separation of 1.42 J/m² for this one", "Cu₂SiS₃ ends, before relaxing and in one cell of its face, in CuSiS₂, Cu₂S₂ at 1.9 Å", "CuRhO₂ ends, before relaxing and in one cell of its face, in O, CuRh at 0.5 Å, O at 1.1 Å, O at 2.5 Å"], "other_endings": [], "bonding": "shortest distance across 2.04 Å (O–Cu, the film's atom first); contacts within 1.17 times their covalent radii and 0.7 Å of both atoms' shortest: O–Cu 2.7 per nm² at 2.04–2.12 Å, Rh–Si 2.7 per nm² at 2.25–2.29 Å, Rh–S 2.7 per nm² at 2.29–2.35 Å, Cu–S 1.3 per nm² at 2.33 Å", "structure": {"cell_A": [[6.266, 0.0, 0.0], [2.315, 11.931, 0.0], [0.0, 0.0, 57.6]], "symbols": "S S Si Cu S Cu Cu S Cu Si S S S S Si Cu S Cu Cu S Cu Si S S S S Si Cu S Cu Cu S Cu Si S S S S Si Cu S Cu Cu S Cu Si S S S S Si Cu S Cu Cu S Cu Si S S S S Si Cu S Cu Cu S Cu Si S S S S Si Cu S Cu Cu S Cu Si S S S S Si Cu S Cu Cu S Cu Si S S O Cu Rh O O Cu Rh O O Cu Rh O O Cu Rh O O Cu Rh O O Cu Rh O O Cu Rh O O Cu Rh O O Cu Rh O O Cu Rh O O Cu Rh O O Cu Rh O O Cu Rh O O Cu Rh O O Cu Rh O O Cu Rh O O Cu Rh O O Cu Rh O O Cu Rh O O Cu Rh O O Cu Rh O O Cu Rh O O Cu Rh O O Cu Rh O O Cu Rh O O Cu Rh O O Cu Rh O O Cu Rh O O Cu Rh O O Cu Rh O O Cu Rh O O Cu Rh O O Cu Rh O O Cu Rh O O Cu Rh O O Cu Rh O", "substrate_atoms": 96, "positions_from_the_learned_potential_A": [[6.39, 2.33, 7.14], [2.09, 5.19, 7.28], [1.75, 3.28, 7.99], [5.87, 0.33, 8.02], [3.19, 2.32, 9.16], [5.48, 2.97, 9.13], [5.51, 11.92, 9.25], [5.29, 5.27, 9.43], [2.16, 2.99, 11.07], [0.1, 0.13, 11.12], [6.27, 2.23, 11.15], [2.29, 5.31, 11.22], [5.42, 5.3, 12.91], [3.13, 2.23, 13.01], [3.22, 0.14, 13.01], [5.28, 2.99, 13.04], [2.13, 5.27, 14.72], [6.25, 0.01, 14.78], [2.13, 3.0, 14.9], [6.25, 2.29, 14.96], [3.13, 0.01, 16.64], [5.36, 3.12, 16.67], [5.28, 5.22, 16.68], [3.28, 2.32, 16.77], [6.41, 2.32, 18.45], [2.14, 5.22, 18.54], [2.23, 3.12, 18.54], [6.27, 0.01, 18.58], [3.12, 2.29, 20.25], [5.27, 3.0, 20.32], [3.12, 0.01, 20.43], [5.26, 5.27, 20.5], [2.15, 2.99, 22.17], [0.09, 0.14, 22.2], [6.26, 2.23, 22.21], [2.29, 5.3, 22.3], [5.41, 5.28, 23.95], [3.1, 2.26, 24.07], [3.24, 0.15, 24.12], [5.28, 2.95, 24.13], [1.99, 5.38, 25.86], [2.45, 11.85, 26.05], [1.78, 3.13, 25.74], [6.06, 2.17, 26.08], [3.24, 0.29, 27.6], [4.98, 2.94, 27.76], [5.06, 5.05, 27.74], [2.83, 2.54, 27.63], [4.42, 8.29, 7.14], [6.38, 11.16, 7.28], [6.04, 9.25, 7.99], [3.9, 6.3, 8.02], [7.48, 8.29, 9.16], [3.5, 8.93, 9.13], [1.22, 5.96, 9.25], [3.32, 11.24, 9.43], [6.45, 8.96, 11.07], [4.39, 6.1, 11.12], [4.3, 8.19, 11.15], [6.58, 11.27, 11.22], [3.45, 11.27, 12.91], [7.42, 8.2, 13.01], [1.24, 6.11, 13.01], [3.3, 8.96, 13.04], [6.42, 11.24, 14.72], [4.28, 5.98, 14.78], [6.42, 8.96, 14.9], [4.28, 8.26, 14.96], [7.42, 5.97, 16.64], [3.39, 9.09, 16.67], [3.3, 11.18, 16.68], [7.57, 8.28, 16.77], [4.43, 8.28, 18.45], [6.43, 11.18, 18.54], [6.52, 9.09, 18.54], [4.29, 5.97, 18.58], [7.41, 8.26, 20.25], [3.29, 8.96, 20.32], [7.41, 5.98, 20.43], [3.29, 11.24, 20.5], [6.44, 8.96, 22.17], [4.38, 6.11, 22.2], [4.29, 8.2, 22.21], [6.58, 11.27, 22.3], [3.47, 11.27, 24.0], [7.54, 8.23, 23.99], [1.22, 6.15, 24.07], [3.42, 8.98, 24.16], [6.51, 11.26, 25.8], [4.21, 5.89, 25.83], [6.67, 9.0, 25.95], [4.59, 8.14, 25.87], [6.99, 6.31, 27.56], [3.88, 8.83, 27.74], [3.68, 10.96, 27.7], [1.72, 8.44, 27.67], [6.95, 3.83, 50.46], [3.23, 11.48, 49.84], [5.39, 2.65, 50.02], [0.71, 1.35, 49.53], [5.39, 2.99, 48.05], [5.2, 4.78, 47.61], [0.71, 1.77, 47.53], [5.41, 0.54, 47.01], [0.71, 2.18, 45.52], [6.78, 3.92, 45.0], [5.42, 0.94, 45.0], [3.06, 11.64, 44.48], [5.46, 1.38, 43.0], [5.27, 3.13, 42.48], [0.78, 0.15, 42.49], [5.09, 4.88, 41.97], [0.82, 0.59, 40.49], [0.63, 2.34, 39.97], [7.85, 11.29, 39.97], [6.71, 4.09, 39.45], [7.88, 11.73, 37.97], [5.38, 1.55, 37.45], [6.74, 4.53, 37.45], [5.19, 3.3, 36.93], [3.65, 4.97, 35.46], [0.74, 0.76, 34.93], [5.23, 3.74, 34.94], [0.55, 2.51, 34.42], [5.26, 4.16, 32.94], [7.8, 11.87, 32.44], [0.58, 2.94, 32.42], [5.3, 1.69, 32.03], [3.78, 3.39, 30.46], [6.58, 5.21, 30.12], [5.36, 2.18, 29.85], [0.64, 1.01, 29.51], [3.82, 3.83, 50.46], [6.36, 11.48, 49.84], [2.26, 2.65, 50.02], [3.84, 1.35, 49.53], [2.26, 2.99, 48.05], [2.06, 4.78, 47.61], [3.84, 1.77, 47.53], [2.28, 0.54, 47.01], [3.84, 2.18, 45.52], [3.65, 3.92, 45.0], [2.29, 0.94, 45.0], [6.19, 11.64, 44.48], [2.33, 1.38, 43.0], [2.14, 3.13, 42.48], [3.91, 0.15, 42.49], [1.95, 4.88, 41.97], [3.95, 0.59, 40.49], [3.76, 2.34, 39.97], [4.71, 11.29, 39.97], [3.57, 4.09, 39.45], [4.75, 11.73, 37.97], [2.25, 1.55, 37.45], [3.61, 4.53, 37.45], [2.06, 3.3, 36.93], [6.78, 4.97, 35.46], [3.87, 0.76, 34.93], [2.1, 3.74, 34.94], [3.68, 2.51, 34.42], [2.14, 4.17, 32.94], [4.61, 11.88, 32.38], [3.72, 2.92, 32.43], [2.14, 1.71, 31.92], [6.9, 3.41, 30.43], [3.54, 5.19, 30.09], [2.24, 2.16, 29.88], [3.82, 0.86, 29.54], [6.54, 9.79, 50.46], [6.77, 5.51, 49.84], [4.98, 8.62, 50.02], [6.56, 7.31, 49.53], [4.99, 8.95, 48.05], [4.79, 10.74, 47.61], [6.56, 7.73, 47.53], [5.01, 6.51, 47.01], [6.56, 8.14, 45.52], [6.38, 9.89, 45.0], [5.01, 6.91, 45.0], [6.6, 5.67, 44.48], [5.05, 7.35, 43.0], [4.86, 9.1, 42.48], [6.64, 6.12, 42.49], [4.68, 10.85, 41.97], [6.67, 6.56, 40.49], [6.48, 8.31, 39.97], [5.12, 5.32, 39.97], [6.3, 10.06, 39.45], [5.16, 5.76, 37.97], [4.97, 7.51, 37.45], [6.33, 10.5, 37.45], [4.78, 9.26, 36.93], [3.24, 10.94, 35.46], [6.59, 6.72, 34.93], [4.82, 9.71, 34.94], [6.41, 8.47, 34.42], [4.8, 10.13, 32.94], [5.05, 5.92, 32.44], [6.36, 8.89, 32.42], [4.83, 7.66, 31.98], [3.18, 9.35, 30.46], [6.26, 11.13, 30.21], [4.7, 8.15, 29.78], [6.36, 6.91, 29.43], [3.41, 9.79, 50.46], [3.64, 5.51, 49.84], [1.85, 8.62, 50.02], [3.43, 7.31, 49.53], [1.85, 8.95, 48.05], [7.92, 10.74, 47.61], [3.43, 7.73, 47.53], [1.87, 6.51, 47.01], [3.43, 8.14, 45.52], [3.24, 9.89, 45.0], [1.88, 6.91, 45.0], [3.46, 5.67, 44.48], [1.92, 7.35, 43.0], [8.0, 9.1, 42.48], [3.5, 6.12, 42.49], [7.81, 10.85, 41.97], [3.54, 6.56, 40.49], [3.35, 8.31, 39.97], [1.99, 5.32, 39.97], [3.16, 10.06, 39.45], [2.03, 5.76, 37.97], [1.84, 7.51, 37.45], [3.2, 10.5, 37.45], [7.92, 9.26, 36.93], [6.37, 10.94, 35.46], [3.46, 6.72, 34.93], [7.96, 9.71, 34.94], [3.27, 8.47, 34.42], [7.95, 10.12, 32.94], [1.91, 5.91, 32.4], [3.25, 8.88, 32.43], [1.67, 7.67, 31.96], [6.29, 9.33, 30.43], [3.04, 11.18, 30.01], [1.61, 8.11, 29.93], [3.17, 6.88, 29.56]], "relaxed_positions_A": [[6.39, 2.33, 7.14], [2.09, 5.19, 7.28], [1.75, 3.28, 7.99], [5.87, 0.33, 8.02], [3.19, 2.32, 9.16], [5.48, 2.97, 9.13], [5.51, 11.92, 9.25], [5.29, 5.27, 9.43], [2.16, 2.99, 11.07], [0.1, 0.13, 11.12], [6.27, 2.23, 11.15], [2.29, 5.31, 11.22], [5.42, 5.3, 12.91], [3.13, 2.23, 13.01], [3.22, 0.14, 13.01], [5.28, 2.99, 13.04], [2.13, 5.27, 14.72], [6.25, 0.01, 14.78], [2.13, 3.0, 14.9], [6.25, 2.29, 14.96], [3.13, 0.01, 16.64], [5.36, 3.12, 16.67], [5.28, 5.22, 16.68], [3.28, 2.32, 16.77], [6.41, 2.32, 18.45], [2.14, 5.22, 18.54], [2.23, 3.12, 18.54], [6.27, 0.01, 18.58], [3.12, 2.29, 20.25], [5.27, 3.0, 20.32], [3.12, 0.01, 20.43], [5.26, 5.27, 20.5], [2.15, 2.99, 22.17], [0.09, 0.14, 22.2], [6.26, 2.23, 22.21], [2.29, 5.3, 22.3], [5.4, 5.29, 23.96], [3.1, 2.26, 24.07], [3.24, 0.15, 24.11], [5.26, 2.97, 24.11], [1.97, 5.37, 25.86], [2.42, 11.87, 26.04], [1.84, 3.11, 25.76], [6.09, 2.19, 26.05], [3.18, 0.27, 27.63], [5.05, 2.93, 27.79], [5.07, 5.06, 27.72], [2.86, 2.55, 27.66], [4.42, 8.29, 7.14], [6.38, 11.16, 7.28], [6.04, 9.25, 7.99], [3.9, 6.3, 8.02], [7.48, 8.29, 9.16], [3.5, 8.93, 9.13], [1.22, 5.96, 9.25], [3.32, 11.24, 9.43], [6.45, 8.96, 11.07], [4.39, 6.1, 11.12], [4.3, 8.19, 11.15], [6.58, 11.27, 11.22], [3.45, 11.27, 12.91], [7.42, 8.2, 13.01], [1.24, 6.11, 13.01], [3.3, 8.96, 13.04], [6.42, 11.24, 14.72], [4.28, 5.98, 14.78], [6.42, 8.96, 14.9], [4.28, 8.26, 14.96], [7.42, 5.97, 16.64], [3.39, 9.09, 16.67], [3.3, 11.18, 16.68], [7.57, 8.28, 16.77], [4.43, 8.28, 18.45], [6.43, 11.18, 18.54], [6.52, 9.09, 18.54], [4.29, 5.97, 18.58], [7.41, 8.26, 20.25], [3.29, 8.96, 20.32], [7.41, 5.98, 20.43], [3.29, 11.24, 20.5], [6.44, 8.96, 22.17], [4.38, 6.11, 22.2], [4.29, 8.2, 22.21], [6.58, 11.27, 22.3], [3.46, 11.28, 24.01], [7.51, 8.24, 24.01], [1.22, 6.15, 24.06], [3.39, 8.99, 24.13], [6.48, 11.26, 25.83], [4.19, 5.92, 25.85], [6.65, 8.98, 26.0], [4.56, 8.18, 25.86], [7.0, 6.31, 27.62], [3.9, 8.81, 27.77], [3.61, 10.98, 27.72], [1.71, 8.41, 27.69], [6.97, 3.79, 50.48], [3.25, 11.44, 49.87], [5.41, 2.61, 50.05], [0.72, 1.31, 49.56], [5.41, 2.95, 48.08], [5.21, 4.73, 47.64], [0.72, 1.72, 47.56], [5.43, 0.5, 47.04], [0.72, 2.13, 45.55], [6.8, 3.88, 45.03], [5.44, 0.9, 45.03], [3.07, 11.6, 44.51], [5.48, 1.34, 43.03], [5.29, 3.09, 42.51], [0.79, 0.11, 42.52], [5.1, 4.84, 42.0], [0.83, 0.55, 40.52], [0.64, 2.3, 40.0], [7.86, 11.25, 40.0], [6.72, 4.05, 39.48], [7.9, 11.69, 38.0], [5.4, 1.51, 37.48], [6.76, 4.49, 37.48], [5.21, 3.26, 36.96], [3.66, 4.93, 35.49], [0.75, 0.71, 34.96], [5.25, 3.7, 34.97], [0.57, 2.47, 34.45], [5.29, 4.13, 32.98], [7.79, 11.86, 32.53], [0.61, 2.9, 32.45], [5.32, 1.66, 32.05], [3.81, 3.37, 30.49], [6.66, 5.17, 30.14], [5.39, 2.15, 29.87], [0.69, 0.98, 29.7], [3.84, 3.79, 50.48], [6.38, 11.44, 49.87], [2.28, 2.61, 50.05], [3.86, 1.31, 49.56], [2.28, 2.95, 48.08], [2.08, 4.73, 47.64], [3.86, 1.72, 47.56], [2.3, 0.5, 47.04], [3.86, 2.13, 45.55], [3.67, 3.88, 45.03], [2.31, 0.9, 45.03], [6.2, 11.6, 44.51], [2.34, 1.34, 43.03], [2.16, 3.09, 42.51], [3.93, 0.11, 42.52], [1.97, 4.84, 42.0], [3.96, 0.55, 40.52], [3.78, 2.3, 40.0], [4.73, 11.25, 40.0], [3.59, 4.05, 39.48], [4.77, 11.69, 38.0], [2.26, 1.51, 37.48], [3.63, 4.49, 37.48], [2.08, 3.26, 36.96], [6.8, 4.93, 35.49], [3.89, 0.71, 34.96], [2.12, 3.7, 34.97], [3.7, 2.47, 34.45], [2.16, 4.14, 32.97], [4.66, 11.86, 32.45], [3.75, 2.89, 32.46], [2.18, 1.68, 31.93], [6.95, 3.38, 30.46], [3.51, 5.17, 30.17], [2.3, 2.12, 29.9], [3.86, 0.83, 29.56], [6.56, 9.75, 50.48], [6.79, 5.47, 49.87], [5.0, 8.58, 50.05], [6.58, 7.27, 49.56], [5.0, 8.91, 48.08], [4.8, 10.7, 47.64], [6.58, 7.69, 47.56], [5.02, 6.46, 47.04], [6.58, 8.1, 45.55], [6.39, 9.85, 45.03], [5.03, 6.87, 45.03], [6.61, 5.63, 44.51], [5.07, 7.31, 43.03], [4.88, 9.06, 42.51], [6.65, 6.08, 42.52], [4.69, 10.81, 42.0], [6.69, 6.52, 40.52], [6.5, 8.26, 40.0], [5.14, 5.28, 40.0], [6.31, 10.02, 39.48], [5.18, 5.72, 38.0], [4.99, 7.47, 37.48], [6.35, 10.46, 37.48], [4.8, 9.22, 36.96], [3.26, 10.9, 35.49], [6.61, 6.68, 34.96], [4.84, 9.66, 34.97], [6.42, 8.43, 34.45], [4.81, 10.1, 32.97], [5.06, 5.88, 32.48], [6.37, 8.86, 32.45], [4.84, 7.62, 31.99], [3.2, 9.32, 30.49], [6.27, 11.09, 30.21], [4.69, 8.11, 29.8], [6.37, 6.87, 29.47], [3.43, 9.75, 50.48], [3.66, 5.47, 49.87], [1.87, 8.58, 50.05], [3.45, 7.27, 49.56], [1.87, 8.91, 48.08], [7.94, 10.7, 47.64], [3.45, 7.69, 47.56], [1.89, 6.46, 47.04], [3.45, 8.1, 45.55], [3.26, 9.85, 45.03], [1.9, 6.87, 45.03], [3.48, 5.63, 44.51], [1.93, 7.31, 43.03], [8.01, 9.06, 42.51], [3.52, 6.08, 42.52], [7.83, 10.81, 42.0], [3.56, 6.52, 40.52], [3.37, 8.26, 40.0], [2.01, 5.28, 40.0], [3.18, 10.02, 39.48], [2.04, 5.72, 38.0], [1.86, 7.47, 37.48], [3.22, 10.46, 37.48], [7.93, 9.22, 36.96], [6.39, 10.9, 35.49], [3.48, 6.68, 34.96], [7.97, 9.66, 34.97], [3.29, 8.43, 34.45], [7.96, 10.09, 32.97], [1.93, 5.88, 32.44], [3.26, 8.86, 32.46], [1.68, 7.64, 31.98], [6.29, 9.3, 30.45], [3.07, 11.12, 29.98], [1.62, 8.09, 29.95], [3.15, 6.84, 29.59]], "largest_force_eV_per_A": 0.022}, "notes_on_the_results": {"warnings": ["The slab of CuRhO₂ carries a field, by which its levels are put 0.16 eV higher at the interface than in its middle. The values are less sure for that.", "The joined cell has next to no gap in r²SCAN, so the offsets depend on how the states there are filled."]}, "run_times": ["structure search with the learned potential PET-MAD and D3 (240 atoms): 652 s on 16 vCPUs (AMD EPYC).", "r²SCAN+rVV10 potentials and edges of a bulk crystal in our DFT code, 2 runs (4 to 12 atoms): 7 to 11 s each on 16 vCPUs (AMD EPYC).", "HSE06 band edges of a bulk crystal in our DFT code, 2 runs (4 to 12 atoms): 7 to 19 s each on 16 vCPUs (AMD EPYC).", "r²SCAN+rVV10 relaxation of a slab in our DFT code, 4 runs (96 to 240 atoms): 168 to 4,585 s each on 16 vCPUs (AMD EPYC, Intel Xeon).", "r²SCAN+rVV10 single point of a slab in our DFT code, 3 runs (96 to 240 atoms): 153 to 514 s each on 16 vCPUs (AMD EPYC, Intel Xeon)."]}